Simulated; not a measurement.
{"formula": "Ba12GaSi3S20", "space_group": "Pm", "property": "magnetic ground state among collinear orders", "method": {"name": "r²SCAN+rVV10", "program": "dft", "known_error": "On insulators without a U in our tests, it told rightly whether a magnet has a net moment or is an antiferromagnet in 124 of 135, missed measured ordered moments by 0.4 μB on average, and gave an order to 9 of 22 that really have none. Its competing phases and elements may have used any of our builds. Put on one zero, their energies agreed within 0.13 meV per atom in nine of ten, but about one magnetic run in fifty ended in another state."}, "notes": ["The moments are spins alone, and a site's is that within a sphere whose radius is about 0.4 of its atom's shortest bond.", "A label such as S1 counts that element's sites, in the structure's order.", "Where the moments lie on non-metals, the gap in r²SCAN+rVV10 can be far narrower than a hybrid functional's."], "caution": "Some of these results are doubtful; see the notes after them.", "structure": {"cell": {"a": 8.531, "b": 9.551, "c": 11.904, "beta": 91.03}, "sites": [["Ba", "1a", 0, 0, 0], ["Ba", "1a", 0.2964, 0, 0.4854], ["Ba", "1b", 0.4968, 0.5, 0.4464], ["Ba", "1b", 0.7785, 0.5, 0.9479], ["Ba", "2c", 0.3174, 0.2748, 0.7882], ["Ba", "2c", 0.4743, 0.2298, 0.1535], ["Ba", "2c", 0.8042, 0.2387, 0.6474], ["Ba", "2c", 0.9655, 0.269, 0.2917], ["Ga", "1a", 0.7047, 0, 0.3799], ["Si", "1a", 0.5825, 0, 0.8699], ["Si", "1b", 0.0846, 0.5, 0.5687], ["Si", "1b", 0.1971, 0.5, 0.0675], ["S", "1a", 0.0691, 0, 0.7263], ["S", "1a", 0.2122, 0, 0.2335], ["S", "1a", 0.3682, 0, 0.9569], ["S", "1a", 0.5397, 0, 0.6938], ["S", "1a", 0.7529, 0, 0.1927], ["S", "1a", 0.935, 0, 0.4816], ["S", "1b", 0.0403, 0.5, 0.7447], ["S", "1b", 0.2398, 0.5, 0.2438], ["S", "1b", 0.4076, 0.5, 0.9774], ["S", "1b", 0.5707, 0.5, 0.706], ["S", "1b", 0.712, 0.5, 0.2016], ["S", "1b", 0.8728, 0.5, 0.4755], ["S", "2c", 0.0772, 0.3143, 0.024], ["S", "2c", 0.2043, 0.3145, 0.5286], ["S", "2c", 0.5808, 0.1979, 0.4182], ["S", "2c", 0.7029, 0.1851, 0.9129]], "relaxed_in": "r²SCAN+rVV10", "starting_structure": "a guess, made by putting other elements into another crystal's structure, and relaxing or resizing it with learned potentials"}, "values": {"magnetic_order": "antiferromagnetic", "kind_of_order_is_decided_in_this_method": true, "net_moment_μB_per_formula_unit": 0.0, "site_moments_μB": {"S1": [0.49, -0.49], "S5": [0.03, -0.03], "S6": [0.14, -0.14]}, "list_of_orders": [{"order": "the ground state's order (spins opposed in none of the S1–S1 pairs at 8.53 Å, none at 9.55 Å and all at 11.90 Å)", "energy_meV_per_magnetic_atom": -2.4}, {"order": "spins opposed in none of the S1–S1 pairs at 8.53 Å, all at 9.55 Å and all at 11.90 Å", "energy_meV_per_magnetic_atom": -2.3}, {"order": "spins opposed in all of the S1–S1 pairs at 8.53 Å, all at 9.55 Å and none at 11.90 Å", "energy_meV_per_magnetic_atom": -0.9}, {"order": "spins opposed in all of the S1–S1 pairs at 8.53 Å, none at 9.55 Å and none at 11.90 Å", "energy_meV_per_magnetic_atom": -0.9}, {"order": "parallel spins", "energy_meV_per_magnetic_atom": 0}]}, "ground_state": {"method": "r²SCAN+rVV10", "program": "dft", "energy_above_hull_meV_per_atom": 15}, "notes_on_the_results": {"notes": ["By their coarse meshes of k-points, the list's energies can be several meV off.", "Spins are parallel out to 9.55 Å, and opposed in all of the S1–S1 pairs at 11.90 Å and in none at 12.81 Å. The spins form alternating (001) layers, 11.9 Å apart. With its spins parallel, the net moment is 1.00 μB per formula unit, which counts the spin outside the spheres too.", "This is the lowest state found from nine collinear starts. The list's distances and energies, per magnetic atom, are from rougher runs with fewer k-points, on the structure relaxed from parallel spins. With the full k-points, and relaxed only where that promised a gain, this state lies 1.2 meV per magnetic atom below parallel spins. Relaxing this order promised next to no gain, so its structure is the one to which the parallel start relaxed. The list leaves out further states, from −0.6 up. The atoms that count as magnetic here are 5% of the S."]}}